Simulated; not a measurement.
{"series": "The cleavage of fcc crystals on (1 1 1), with Ru on their sites, 1 in 4 cells", "what_changes": "the crystal", "about": "These values are gathered from the members' own records, and the series may have further members that aren't given here. A pair of members is compared in the methods that have both. The methods disagree on it if two put it in opposite orders, each by more than any stated margin, and it's otherwise too close to tell if one is within that margin. Signs are counted likewise. A percentage is null where the mean size is within the margin. Agreement between methods doesn't show that they're right.", "quantities": [{"quantity": "the change in the relaxed work of separation, in eV for each guest", "methods_and_checks": ["The work of separation is the energy to part the crystal at a cut, per unit area, and so is the sum of the two new faces' energies. The rigid one moves the two sides apart with no atom relaxed, and the traction is its slope with the opening. The relaxed work's change for each guest is the guest's energy on the new face less that in the crystal, which is the segregation energy in Rice and Wang's theory of embrittlement. A negative one weakens the crystal. The number of guests is fixed, as in a fast fracture, and every cell is neutral. r²SCAN relaxed a member in VASP 6.6.1 (a patched build), and any other functional is a single point on its structures, strained to its own lattice but for HSE06 and r²SCAN+rVV10. On the cases calculated so far, the main method missed its check against published measurements, most of them taken from abstracts or at second hand: against solutes' measured enthalpies of segregation to elements' surfaces, the sign was right in 63 of 69. The size was off by 85% (0.33 eV) at the median of 30, and typically 1.7 times the measured one, and the order was right in 87% of the pairs whose measurements differ by over 30%."], "members": [{"member": "Cu", "note": "From either of two starts, a single point for PBEsol's value kept under half the moments of the state that it repeats, so it may be another magnetic state's.", "r2SCAN": 0.34, "PBEsol": 0.38, "RPBE": 0.42, "r2SCAN+rVV10": 0.37}, {"member": "Rh", "note": "From either of two starts, a single point for r²SCAN's value kept under half the moments of the state that it repeats, so it may be another magnetic state's. From either of two starts, a single point for PBEsol's value kept under half the moments of the state that it repeats, so it may be another magnetic state's. From either of two starts, a single point for RPBE's value kept under half the moments of the state that it repeats, so it may be another magnetic state's. From either of two starts, a single point for r²SCAN+rVV10's value kept under half the moments of the state that it repeats, so it may be another magnetic state's. r²SCAN gave the host's atoms at the faces moments of up to 0.4 μB, though the crystal isn't a magnet. It tends to overstate metals' magnetism.", "r2SCAN": 0.26, "PBEsol": 0.26, "RPBE": 0.27, "r2SCAN+rVV10": 0.25}, {"member": "Ir", "note": "From either of two starts, a single point for r²SCAN's value kept under half the moments of the state that it repeats, so it may be another magnetic state's. From either of two starts, a single point for PBEsol's value kept under half the moments of the state that it repeats, so it may be another magnetic state's. From either of two starts, a single point for RPBE's value kept under half the moments of the state that it repeats, so it may be another magnetic state's. From either of two starts, a single point for r²SCAN+rVV10's value kept under half the moments of the state that it repeats, so it may be another magnetic state's.", "r2SCAN": 0.26, "PBEsol": 0.27, "RPBE": 0.25, "r2SCAN+rVV10": 0.23}, {"member": "Pt", "note": "r²SCAN gives the unstrained Pt moments of up to 0.41 μB, which lower it by 3 meV an atom. It isn't a ferromagnet, so that was taken as the functional's error, and its own atoms were given no moments.", "r2SCAN": 0.51, "PBEsol": 0.51, "RPBE": 0.5, "r2SCAN+rVV10": 0.5}], "agreement": {"margin": 0.03, "all methods": {"on_each_member's_sign": {"agree": 4, "disagree": 0}, "on_each_pair's_order": {"agree": 5, "disagree": 0, "too_close_to_tell": 1}}, "PBEsol against r2SCAN": {"on_each_member's_sign": {"agree": 4, "disagree": 0}, "on_each_pair's_order": {"agree": 5, "disagree": 0, "too_close_to_tell": 1}, "mean_difference": 0.0125, "mean_absolute_difference_as_percent_of_the_mean_size": 3.6, "mean_absolute_difference_in_changes_between_members_as_percent_of_their_mean_size": 15.7}, "RPBE against r2SCAN": {"on_each_member's_sign": {"agree": 4, "disagree": 0}, "on_each_pair's_order": {"agree": 5, "disagree": 0, "too_close_to_tell": 1}, "mean_difference": 0.0175, "mean_absolute_difference_as_percent_of_the_mean_size": 8.0, "mean_absolute_difference_in_changes_between_members_as_percent_of_their_mean_size": 34.9}, "r2SCAN+rVV10 against r2SCAN": {"on_each_member's_sign": {"agree": 4, "disagree": 0}, "on_each_pair's_order": {"agree": 5, "disagree": 0, "too_close_to_tell": 1}, "mean_difference": -0.005, "mean_absolute_difference_as_percent_of_the_mean_size": 5.8, "mean_absolute_difference_in_changes_between_members_as_percent_of_their_mean_size": 21.7}}}, {"quantity": "the change in the peak of the rigid traction, in per cent", "methods_and_checks": ["The work of separation is the energy to part the crystal at a cut, per unit area, and so is the sum of the two new faces' energies. The rigid one moves the two sides apart with no atom relaxed, and the traction is its slope with the opening. The relaxed work's change for each guest is the guest's energy on the new face less that in the crystal, which is the segregation energy in Rice and Wang's theory of embrittlement. A negative one weakens the crystal. The number of guests is fixed, as in a fast fracture, and every cell is neutral. r²SCAN relaxed a member in VASP 6.6.1 (a patched build), and any other functional is a single point on its structures, strained to its own lattice but for HSE06 and r²SCAN+rVV10. On the cases calculated so far, the main method missed its check against published measurements, most of them taken from abstracts or at second hand: against solutes' measured enthalpies of segregation to elements' surfaces, the sign was right in 63 of 69. The size was off by 85% (0.33 eV) at the median of 30, and typically 1.7 times the measured one, and the order was right in 87% of the pairs whose measurements differ by over 30%."], "members": [{"member": "Cu", "note": "From either of two starts, a single point for PBEsol's value kept under half the moments of the state that it repeats, so it may be another magnetic state's.", "r2SCAN": 11.3, "PBEsol": 11.5, "RPBE": 15.7, "r2SCAN+rVV10": 11.2}, {"member": "Rh", "note": "From either of two starts, a single point for r²SCAN's value kept under half the moments of the state that it repeats, so it may be another magnetic state's. From either of two starts, a single point for PBEsol's value kept under half the moments of the state that it repeats, so it may be another magnetic state's. From either of two starts, a single point for RPBE's value kept under half the moments of the state that it repeats, so it may be another magnetic state's. From either of two starts, a single point for r²SCAN+rVV10's value kept under half the moments of the state that it repeats, so it may be another magnetic state's. r²SCAN gave the host's atoms at the faces moments of up to 0.4 μB, though the crystal isn't a magnet. It tends to overstate metals' magnetism.", "r2SCAN": 4.3, "PBEsol": 3.3, "RPBE": 4.8, "r2SCAN+rVV10": 4.0}, {"member": "Ir", "note": "From either of two starts, a single point for r²SCAN's value kept under half the moments of the state that it repeats, so it may be another magnetic state's. From either of two starts, a single point for PBEsol's value kept under half the moments of the state that it repeats, so it may be another magnetic state's. From either of two starts, a single point for RPBE's value kept under half the moments of the state that it repeats, so it may be another magnetic state's. From either of two starts, a single point for r²SCAN+rVV10's value kept under half the moments of the state that it repeats, so it may be another magnetic state's.", "r2SCAN": 2.7, "PBEsol": 2.4, "RPBE": 2.6, "r2SCAN+rVV10": 2.5}, {"member": "Pt", "note": "r²SCAN gives the unstrained Pt moments of up to 0.41 μB, which lower it by 3 meV an atom. It isn't a ferromagnet, so that was taken as the functional's error, and its own atoms were given no moments.", "r2SCAN": 10.2, "PBEsol": 8.4, "RPBE": 10.4, "r2SCAN+rVV10": 9.2}], "agreement": {"margin": 1.0, "all methods": {"on_each_member's_sign": {"agree": 4, "disagree": 0}, "on_each_pair's_order": {"agree": 5, "disagree": 0, "too_close_to_tell": 1}}, "PBEsol against r2SCAN": {"on_each_member's_sign": {"agree": 4, "disagree": 0}, "on_each_pair's_order": {"agree": 5, "disagree": 0, "too_close_to_tell": 1}, "mean_difference": -0.725, "mean_absolute_difference_as_percent_of_the_mean_size": 11.6, "mean_absolute_difference_in_changes_between_members_as_percent_of_their_mean_size": 21.1}, "RPBE against r2SCAN": {"on_each_member's_sign": {"agree": 4, "disagree": 0}, "on_each_pair's_order": {"agree": 6, "disagree": 0}, "mean_difference": 1.25, "mean_absolute_difference_as_percent_of_the_mean_size": 18.2, "mean_absolute_difference_in_changes_between_members_as_percent_of_their_mean_size": 43.5}, "r2SCAN+rVV10 against r2SCAN": {"on_each_member's_sign": {"agree": 4, "disagree": 0}, "on_each_pair's_order": {"agree": 6, "disagree": 0}, "mean_difference": -0.4, "mean_absolute_difference_as_percent_of_the_mean_size": 5.6, "mean_absolute_difference_in_changes_between_members_as_percent_of_their_mean_size": 8.8}}}]}